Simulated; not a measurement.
{"series": "On bare bixbyite Y₂O₃(111), one Y atom takes 3 Cl and then one PMe₃ after another", "what_changes": "their number", "about": "These values are gathered from the members' own records, and the series may have further members that aren't given here. A pair of members is compared in the methods that have both. The methods disagree on it if two put it in opposite orders, each by more than any stated margin, and it's otherwise too close to tell if one is within that margin. Signs are counted likewise. A percentage is null where the mean size is within the margin. Agreement between methods doesn't show that they're right.", "quantities": [{"quantity": "the energy to take up the last ligand, in eV", "methods_and_checks": ["A model of a step in thermal atomic layer etching. Materials and reagents are varied systematically, so this pair needn't be a known or workable etch. Each value is the energy of its equation's right side less the left, so a large positive one is a very unfavourable step. What isn't in square brackets is a gas. Each gas is the one written molecule, though some would condense or form dimers, as those of Al and Ga do strongly. Plane-wave PAW DFT, with no zero-point terms. Learned potentials proposed the structures, r²SCAN+rVV10 converged them, and any other method is a single point on those. RPBE has no dispersion term, so can put a state that dispersion binds, as it does a large adsorbed molecule, far too high. This sort of step hasn't been checked against measurements on surfaces. With two or more ligands on the atom, one search alone can miss a far lower form. "], "members": [{"member": "1", "note": "[Y with 3 Cl, 3 H] + PMe₃ → [Y with 3 Cl and 1 PMe₃, 3 H]. With 3 Cl, 3 of the surface's own O have changed site. That state's energy includes this, on which the methods can differ much. With 3 Cl and 1 PMe₃, 1 Cl lies under the surface, and no way there was calculated. So that state's energy isn't that of binding on top. With 3 Cl and 1 PMe₃, 2 of the surface's own O have changed site. That state's energy includes this, on which the methods can differ much. PMe₃ is trimethylphosphine. By a learned potential, the surface with 3 Cl and 1 PMe₃ on its Y atom and 3 H on its O atoms is metastable by about 1.1 eV.", "r²SCAN+rVV10": -0.31, "HSE06-D3(BJ)": -0.42, "rev-vdW-DF2": -0.31, "RPBE": 0.12, "ωB97M-V": -0.44}, {"member": "2", "note": "[Y with 3 Cl and 1 PMe₃, 3 H] + PMe₃ → [Y with 3 Cl and 2 PMe₃, 3 H]. With 3 Cl and 1 PMe₃, 1 Cl lies under the surface, and no way there was calculated. So that state's energy isn't that of binding on top. With 3 Cl and 1 PMe₃, 2 of the surface's own O have changed site. That state's energy includes this, on which the methods can differ much. With 3 Cl and 2 PMe₃, 1 Cl lies under the surface, and no way there was calculated. So that state's energy isn't that of binding on top. With 3 Cl and 2 PMe₃, 2 of the surface's own O have changed site. That state's energy includes this, on which the methods can differ much. PMe₃ is trimethylphosphine. By a learned potential, the surface with 3 Cl and 2 PMe₃ on its Y atom and 3 H on its O atoms is metastable by about 1.2 eV.", "r²SCAN+rVV10": -0.63, "HSE06-D3(BJ)": -0.75, "rev-vdW-DF2": -0.51, "RPBE": 0.52, "ωB97M-V": -0.7}], "agreement": {"margin": 0.03, "all methods but RPBE": {"on_each_member's_sign": {"agree": 2, "disagree": 0}, "on_each_pair's_order": {"agree": 1, "disagree": 0}}, "all methods": {"on_each_member's_sign": {"agree": 0, "disagree": 2}, "on_each_pair's_order": {"agree": 0, "disagree": 1}}, "HSE06-D3(BJ) against r²SCAN+rVV10": {"on_each_member's_sign": {"agree": 2, "disagree": 0}, "on_each_pair's_order": {"agree": 1, "disagree": 0}, "mean_difference": -0.115, "mean_absolute_difference_as_percent_of_the_mean_size": 24.5, "mean_absolute_difference_in_changes_between_members_as_percent_of_their_mean_size": 3.1}, "rev-vdW-DF2 against r²SCAN+rVV10": {"on_each_member's_sign": {"agree": 2, "disagree": 0}, "on_each_pair's_order": {"agree": 1, "disagree": 0}, "mean_difference": 0.06, "mean_absolute_difference_as_percent_of_the_mean_size": 12.8, "mean_absolute_difference_in_changes_between_members_as_percent_of_their_mean_size": 37.5}, "ωB97M-V against r²SCAN+rVV10": {"on_each_member's_sign": {"agree": 2, "disagree": 0}, "on_each_pair's_order": {"agree": 1, "disagree": 0}, "mean_difference": -0.1, "mean_absolute_difference_as_percent_of_the_mean_size": 21.3, "mean_absolute_difference_in_changes_between_members_as_percent_of_their_mean_size": 18.8}, "RPBE against r²SCAN+rVV10": {"on_each_member's_sign": {"agree": 0, "disagree": 2}, "on_each_pair's_order": {"agree": 0, "disagree": 1}, "mean_difference": 0.79, "mean_absolute_difference_as_percent_of_the_mean_size": 168.1, "mean_absolute_difference_in_changes_between_members_as_percent_of_their_mean_size": 225.0}}}, {"quantity": "the energy for the atom to leave with its ligands, in eV", "methods_and_checks": ["A model of a step in thermal atomic layer etching. Materials and reagents are varied systematically, so this pair needn't be a known or workable etch. Each value is the energy of its equation's right side less the left, so a large positive one is a very unfavourable step. What isn't in square brackets is a gas. Each gas is the one written molecule, though some would condense or form dimers, as those of Al and Ga do strongly. Plane-wave PAW DFT, with no zero-point terms. Learned potentials proposed the structures, r²SCAN+rVV10 converged them, and any other method is a single point on those. RPBE has no dispersion term, so can put a state that dispersion binds, as it does a large adsorbed molecule, far too high. This sort of step hasn't been checked against measurements on surfaces. With two or more ligands on the atom, one search alone can miss a far lower form. "], "members": [{"member": "1", "note": "[Y with 3 Cl and 1 PMe₃, 3 H] → [vacancy, 3 H] + YCl₃(PMe₃). With 3 Cl and 1 PMe₃, 1 Cl lies under the surface, and no way there was calculated. So that state's energy isn't that of binding on top. With 3 Cl and 1 PMe₃, 2 of the surface's own O have changed site. That state's energy includes this, on which the methods can differ much. By a learned potential, the surface with 3 Cl and 1 PMe₃ on its Y atom and 3 H on its O atoms is metastable by about 1.1 eV.", "r²SCAN+rVV10": 6.64, "HSE06-D3(BJ)": 6.83, "rev-vdW-DF2": 5.97, "RPBE": 3.68, "ωB97M-V": 7.1}, {"member": "2", "note": "[Y with 3 Cl and 2 PMe₃, 3 H] → [vacancy, 3 H] + YCl₃(PMe₃)₂. With 3 Cl and 2 PMe₃, 1 Cl lies under the surface, and no way there was calculated. So that state's energy isn't that of binding on top. With 3 Cl and 2 PMe₃, 2 of the surface's own O have changed site. That state's energy includes this, on which the methods can differ much. By a learned potential, the surface with 3 Cl and 2 PMe₃ on its Y atom and 3 H on its O atoms is metastable by about 1.2 eV.", "r²SCAN+rVV10": 6.16, "HSE06-D3(BJ)": 6.43, "rev-vdW-DF2": 5.47, "RPBE": 2.47, "ωB97M-V": 6.7}], "agreement": {"margin": 0.03, "all methods but RPBE": {"on_each_member's_sign": {"agree": 2, "disagree": 0}, "on_each_pair's_order": {"agree": 1, "disagree": 0}}, "all methods": {"on_each_member's_sign": {"agree": 2, "disagree": 0}, "on_each_pair's_order": {"agree": 1, "disagree": 0}}, "HSE06-D3(BJ) against r²SCAN+rVV10": {"on_each_member's_sign": {"agree": 2, "disagree": 0}, "on_each_pair's_order": {"agree": 1, "disagree": 0}, "mean_difference": 0.23, "mean_absolute_difference_as_percent_of_the_mean_size": 3.6, "mean_absolute_difference_in_changes_between_members_as_percent_of_their_mean_size": 16.7}, "rev-vdW-DF2 against r²SCAN+rVV10": {"on_each_member's_sign": {"agree": 2, "disagree": 0}, "on_each_pair's_order": {"agree": 1, "disagree": 0}, "mean_difference": -0.68, "mean_absolute_difference_as_percent_of_the_mean_size": 10.6, "mean_absolute_difference_in_changes_between_members_as_percent_of_their_mean_size": 4.2}, "ωB97M-V against r²SCAN+rVV10": {"on_each_member's_sign": {"agree": 2, "disagree": 0}, "on_each_pair's_order": {"agree": 1, "disagree": 0}, "mean_difference": 0.5, "mean_absolute_difference_as_percent_of_the_mean_size": 7.8, "mean_absolute_difference_in_changes_between_members_as_percent_of_their_mean_size": 16.7}, "RPBE against r²SCAN+rVV10": {"on_each_member's_sign": {"agree": 2, "disagree": 0}, "on_each_pair's_order": {"agree": 1, "disagree": 0}, "mean_difference": -3.32, "mean_absolute_difference_as_percent_of_the_mean_size": 52.0, "mean_absolute_difference_in_changes_between_members_as_percent_of_their_mean_size": 152.1}}}, {"quantity": "the energy of the whole removal from this site, in eV", "methods_and_checks": ["A model of a step in thermal atomic layer etching. Materials and reagents are varied systematically, so this pair needn't be a known or workable etch. Each value is the energy of its equation's right side less the left, so a large positive one is a very unfavourable step. What isn't in square brackets is a gas. Each gas is the one written molecule, though some would condense or form dimers, as those of Al and Ga do strongly. Plane-wave PAW DFT, with no zero-point terms. Learned potentials proposed the structures, r²SCAN+rVV10 converged them, and any other method is a single point on those. RPBE has no dispersion term, so can put a state that dispersion binds, as it does a large adsorbed molecule, far too high. This sort of step hasn't been checked against measurements on surfaces. With two or more ligands on the atom, one search alone can miss a far lower form. "], "members": [{"member": "1", "note": "[surface] + 3 HCl + PMe₃ → [vacancy, 3 H] + YCl₃(PMe₃).", "r²SCAN+rVV10": -1.7, "HSE06-D3(BJ)": -1.73, "rev-vdW-DF2": -1.5, "RPBE": -1.79, "ωB97M-V": -1.5}, {"member": "2", "note": "[surface] + 3 HCl + 2 PMe₃ → [vacancy, 3 H] + YCl₃(PMe₃)₂.", "r²SCAN+rVV10": -2.81, "HSE06-D3(BJ)": -2.88, "rev-vdW-DF2": -2.5, "RPBE": -2.47, "ωB97M-V": -2.6}], "agreement": {"margin": 0.03, "all methods but RPBE": {"on_each_member's_sign": {"agree": 2, "disagree": 0}, "on_each_pair's_order": {"agree": 1, "disagree": 0}}, "all methods": {"on_each_member's_sign": {"agree": 2, "disagree": 0}, "on_each_pair's_order": {"agree": 1, "disagree": 0}}, "HSE06-D3(BJ) against r²SCAN+rVV10": {"on_each_member's_sign": {"agree": 2, "disagree": 0}, "on_each_pair's_order": {"agree": 1, "disagree": 0}, "mean_difference": -0.05, "mean_absolute_difference_as_percent_of_the_mean_size": 2.2, "mean_absolute_difference_in_changes_between_members_as_percent_of_their_mean_size": 3.6}, "rev-vdW-DF2 against r²SCAN+rVV10": {"on_each_member's_sign": {"agree": 2, "disagree": 0}, "on_each_pair's_order": {"agree": 1, "disagree": 0}, "mean_difference": 0.255, "mean_absolute_difference_as_percent_of_the_mean_size": 11.3, "mean_absolute_difference_in_changes_between_members_as_percent_of_their_mean_size": 9.9}, "ωB97M-V against r²SCAN+rVV10": {"on_each_member's_sign": {"agree": 2, "disagree": 0}, "on_each_pair's_order": {"agree": 1, "disagree": 0}, "mean_difference": 0.205, "mean_absolute_difference_as_percent_of_the_mean_size": 9.1, "mean_absolute_difference_in_changes_between_members_as_percent_of_their_mean_size": 0.9}, "RPBE against r²SCAN+rVV10": {"on_each_member's_sign": {"agree": 2, "disagree": 0}, "on_each_pair's_order": {"agree": 1, "disagree": 0}, "mean_difference": 0.125, "mean_absolute_difference_as_percent_of_the_mean_size": 9.5, "mean_absolute_difference_in_changes_between_members_as_percent_of_their_mean_size": 38.7}}}, {"quantity": "the energy of the whole removal from the bulk crystal, in eV", "methods_and_checks": ["A model of a step in thermal atomic layer etching. Materials and reagents are varied systematically, so this pair needn't be a known or workable etch. Each value is the energy of its equation's right side less the left, so a large positive one is a very unfavourable step. What isn't in square brackets is a gas. Each gas is the one written molecule, though some would condense or form dimers, as those of Al and Ga do strongly. Plane-wave PAW DFT, with no zero-point terms. Learned potentials proposed the structures, r²SCAN+rVV10 converged them, and any other method is a single point on those. RPBE has no dispersion term, so can put a state that dispersion binds, as it does a large adsorbed molecule, far too high. This sort of step hasn't been checked against measurements on surfaces. With two or more ligands on the atom, one search alone can miss a far lower form. "], "members": [{"member": "1", "note": "[Y's share of the crystal] + 3 HCl + PMe₃ → YCl₃(PMe₃) + 1.5 H₂O.", "r²SCAN+rVV10": -0.29, "HSE06-D3(BJ)": -0.33, "rev-vdW-DF2": -0.25, "RPBE": -0.9, "ωB97M-V": -0.13}, {"member": "2", "note": "[Y's share of the crystal] + 3 HCl + 2 PMe₃ → YCl₃(PMe₃)₂ + 1.5 H₂O.", "r²SCAN+rVV10": -1.4, "HSE06-D3(BJ)": -1.48, "rev-vdW-DF2": -1.26, "RPBE": -1.59, "ωB97M-V": -1.23}], "agreement": {"margin": 0.03, "all methods but RPBE": {"on_each_member's_sign": {"agree": 2, "disagree": 0}, "on_each_pair's_order": {"agree": 1, "disagree": 0}}, "all methods": {"on_each_member's_sign": {"agree": 2, "disagree": 0}, "on_each_pair's_order": {"agree": 1, "disagree": 0}}, "HSE06-D3(BJ) against r²SCAN+rVV10": {"on_each_member's_sign": {"agree": 2, "disagree": 0}, "on_each_pair's_order": {"agree": 1, "disagree": 0}, "mean_difference": -0.06, "mean_absolute_difference_as_percent_of_the_mean_size": 7.1, "mean_absolute_difference_in_changes_between_members_as_percent_of_their_mean_size": 3.6}, "rev-vdW-DF2 against r²SCAN+rVV10": {"on_each_member's_sign": {"agree": 2, "disagree": 0}, "on_each_pair's_order": {"agree": 1, "disagree": 0}, "mean_difference": 0.09, "mean_absolute_difference_as_percent_of_the_mean_size": 10.7, "mean_absolute_difference_in_changes_between_members_as_percent_of_their_mean_size": 9.0}, "ωB97M-V against r²SCAN+rVV10": {"on_each_member's_sign": {"agree": 2, "disagree": 0}, "on_each_pair's_order": {"agree": 1, "disagree": 0}, "mean_difference": 0.165, "mean_absolute_difference_as_percent_of_the_mean_size": 19.5, "mean_absolute_difference_in_changes_between_members_as_percent_of_their_mean_size": 0.9}, "RPBE against r²SCAN+rVV10": {"on_each_member's_sign": {"agree": 2, "disagree": 0}, "on_each_pair's_order": {"agree": 1, "disagree": 0}, "mean_difference": -0.4, "mean_absolute_difference_as_percent_of_the_mean_size": 47.3, "mean_absolute_difference_in_changes_between_members_as_percent_of_their_mean_size": 37.8}}}]}